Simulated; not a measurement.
{"formula": "Mn6GeSi", "space_group": "P4/mmm", "property": "magnetocrystalline anisotropy and orbital moments", "method": {"name": "r²SCAN with spin–orbit coupling, in the projected form, by second variation, summed by tetrahedra, without the spins' canting", "program": "dft", "known_error": "On 20 ferromagnetic metals in our tests, given their measured structures and orders, it had the measured easy direction for 16 and the anisotropy constant within a factor of two for 10, but another order can reverse its sign. r²SCAN has no unique form for spins that can tilt. On 60 random magnets with small cells, in the DFT code but with smearing, older PAW data and coarser k-meshes, the spin–orbit part in its multicollinear form, which we trust less, differed from the projected form's by a median of 21%, and had the other sign for 6."}, "notes": ["These values belong to the calculated collinear order, which may well not be the real one, and another order would have others.", "The anisotropy is for 0 K, and includes the dipolar energy. We haven't tested the orbital moments against measurements.", "The remaining notes are on the crystal's structure and ground state.", "A non-collinear magnetic order, of which none was calculated, may be lower.", "r²SCAN can give a metal moments that are too large, or that the real one lacks, and can choose the wrong order.", "r²SCAN's large moments on Mn made several metals' volumes over 5% too large in our tests."], "caution": "The crystal's structure or ground state is in some doubt; see the notes after the results.", "values": {"anisotropy_constant_MJ_per_m3": -0.63, "anisotropy_energy_meV_per_magnetic_atom": -0.069, "easy_plane_at_right_angles_to": "c", "direction_is_clear_of_the_k_point_error": true, "orbital_moments_μB": {"spins along c": {"Mn1": 0.011, "Mn2": 0.008, "Mn3": 0.01}, "spins along a": {"Mn1": 0.01, "Mn2": 0.007, "Mn3": 0.009}}}, "structure": {"cell": {"a": 3.786, "c": 7.393}, "sites": [["Mn", "1a", 0, 0, 0], ["Mn", "1b", 0, 0, 0.5], ["Mn", "4i", 0, 0.5, 0.2584], ["Ge", "1c", 0.5, 0.5, 0], ["Si", "1d", 0.5, 0.5, 0.5]], "relaxed_in": "r²SCAN", "starting_structure": "a guess, made by putting other elements into another crystal's structure, and relaxing or resizing it with learned potentials"}, "ground_state": {"method": "r²SCAN", "program": "dft", "energy_above_hull_meV_per_atom": 40, "magnetic_order": "ferrimagnetic", "kind_of_order_is_decided_in_this_method": false}, "notes_on_the_results": {"notes": ["In the calculated order, spins are opposed in half of the Mn2–Mn3 pairs at 2.60 Å and in none of the Mn3–Mn3 pairs at 2.68 Å. An element's sites are numbered as they come in the structure. The real crystal's pattern can be another.", "Spin–orbit coupling is added to the collinear state by second variation. In r²SCAN the spin moments within atomic spheres are Mn1 3.50, Mn2 −3.21, Mn3 ±3.17, Ge −0.07, Si 0.06 μB.", "The spins lie in the plane at right angles to c. Along c they cost 0.069 meV per magnetic atom more, so K = −0.63 MJ/m³, to within about 0.01 from the k-points and how they are summed.", "In meV per magnetic atom, the energy along a less that along c is made of +0.072 from spin–orbit coupling in second variation with smearing, +0.002 from removing the smearing and −0.144 from the dipolar fields between the atoms (without a sample's shape). Half the change in each element's spin–orbit energy is Mn +0.075, Ge −0.003, Si +0.000. That splits what two elements cause together equally between them, and would add up to the first part if second order were exact.", "Orbital moments are means over a site's atoms, projected on orthogonalised (Löwdin) atomic orbitals, in second variation, and positive where parallel to the atom's spin.", "The dipolar part is summed over the spin density of the run without spin–orbit coupling. It leaves out each atom's field on itself, taking an atom to be all the points that lie nearest to it. With touching spheres as the atoms, it would be −0.143 meV per magnetic atom, in place of −0.144.", "In its projected form, r²SCAN sees the spin density only along the direction that is being tested, so a tilt of the spins away from that direction has no exchange field. Symmetry lets the spins cant when they lie along some of these directions. The projected form leaves out the energy of that canting, which can exceed the whole anisotropy, and reverse its sign.", "The finest k-mesh has 3,456 points. The directions' energies are summed on it by tetrahedra, which have no smearing but converge more slowly with the k-mesh. The density, the spin and orbital moments and the elements' shares have a Gaussian smearing of 0.1 eV. The PAW data and the cutoff, of 528 eV, are the defaults of the DFT code.", "The remaining notes are on the crystal's structure and ground state.", "Learned potentials relaxed some other structures of this formula and put them higher, and DFT didn't calculate them, so one may still be lower.", "The magnetic order is undecided, since the lowest states are too close to rank with confidence.", "In its magnetic order, a distortion shifts atoms by up to 0.08 Å, which is averaged out in the structure that is given."]}, "run_times": {"this_property": ["r²SCAN single point (8 atoms, 432 k-points, spin-polarised): 2.0 min on 4 vCPUs (Intel Xeon).", "NumPy and SciPy, dipolar sum over the spin density: 15 s on 4 vCPUs (Intel Xeon).", "r²SCAN single point with force-theorem magnetic anisotropy, continued from the converged state (8 atoms, 432 k-points, 3,456-point k-mesh for the non-self-consistent bands, spin-polarised): 24 min on 4 vCPUs (Intel Xeon).", "Together these used 1.7 vCPU-hours."]}}